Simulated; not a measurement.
{"material": "Pnnm Bi₂O₂S(110) on Pnma Cd₂GeAs₄(100)", "family": "junctions of semiconductors and insulators", "design": {"substrate": "Cd2GeAs4", "film": "Bi2O2S", "fit": 1}, "method": "One abrupt interface between two stoichiometric slabs in vacuum, at 0 K, with the film strained to the substrate. Indices are on the axes of each space group's standard setting. Each crystal was relaxed beforehand in r²SCAN+rVV10 in VASP. The learned potential PET-MAD ranked its faces and endings, and with D3 chose the arrangement, and but for magnetic metals and some other magnets set the film's thinning and inner displacements and each slab's far face, which DFT holds as they are. r²SCAN+rVV10 in our DFT code (PAW, 480 eV, dipole correction) relaxed up to 6 Å on each side of the interface, and the same atoms of each slab alone, for up to three pairs of endings. The values are those of the pair with the highest work of separation less the cost of its two cuts, which is the potential's less what the bare slabs gain in DFT. Band edges are those of the unstrained bulk crystals in HSE06, plus any spin–orbit shift, lined up by the atoms' potentials in each slab's middle, and followed to the interface along any field there. The spin–orbit shifts of Bi₂O₂S are HSE06's own, on that build. They're how far the whole zone's edges move, against the mean potential, when the coupling is turned on. The spin–orbit shifts of Cd₂GeAs₄ are from r²SCAN in VASP.", "check_against_measurements": {"summary": "The valence offsets were compared with published measurements on 103 pairs, whatever face was measured, and the conduction offsets on 40, many of them derived from measured gaps. They were 0.91 and 0.93 eV off (root mean square). Half of the valence offsets were within 0.38 eV, but 19 missed by over 1 eV, and the worst by 3.9 eV. Sorted afterwards, those with a face that is said to be made neutral by a partly filled plane, or with a warning of a field, did no better than predicting no change, and those with a gap of over 6 eV were about 1.2 eV off. The work and the dipole are unchecked. About a fifth of the library was added after this comparison: most of its magnets, ordered alloys and semimetals, every crystal of over 24 atoms, and those with Pr, Nd or a noble gas.", "properties": {"valence offset": {"bar": "missed, with a mean error in a change of 0.92 eV, against a bar of 0.35 and 1.76 for predicting no change", "least_change_taken_as_resolved": "0.95 eV"}, "conduction offset": {"bar": "missed, with a mean error in a change of 0.70 eV, against a bar of 0.35 and 1.42 for predicting no change", "least_change_taken_as_resolved": "0.95 eV"}}}, "warnings": ["Only those faces of Cd₂GeAs₄ that have small cells were tried, so it may have one of lower energy.", "Nothing tests how far the two crystals would react in time, or whether this interface could be grown. Other faces, endings or oxygen contents can give very different values."], "caution": "Some of these results are doubtful; see the notes after them.", "substrate": {"formula": "Cd2GeAs4", "space_group": "Pnma", "lattice_lengths_A": [7.23, 7.416, 12.73], "face": "(100)", "cells_in_the_ending": 1, "outer_planes_before_relaxing": "Cd₂GeAs₂, As₂ at 0.5 Å, GeAs₂ at 1.2 Å, Cd₂As₂ at 1.5 Å", "on_the_relaxed_bare_face": "each element's outermost atom lies at a depth of 0.0 Å for As, 0.3 Å for Ge and 1.0 Å for Cd", "hse06_gap_eV": 0.73, "r2scan_rvv10_gap_without_spin_orbit_coupling_eV": 0.57, "spin_orbit_coupling_included": true, "bare_ionisation_energy_eV": 5.1, "bare_electron_affinity_eV": 4.37}, "film": {"formula": "Bi2O2S", "space_group": "Pnnm", "lattice_lengths_A": [3.871, 11.922, 3.836], "face": "(110)", "cells_in_the_ending": 1, "outer_planes_before_relaxing": "Bi, BiO at 0.5 Å, O at 0.9 Å, S₂ at 1.6 Å", "on_the_relaxed_bare_face": "each element's outermost atom lies at a depth of 0.0 Å for Bi, 0.1 Å for O and 1.2 Å for S", "note": "The lattice lengths are the unstrained crystal's, and the bare levels the strained film's.", "hse06_gap_eV": 1.23, "r2scan_rvv10_gap_without_spin_orbit_coupling_eV": 1.17, "spin_orbit_coupling_included": true, "bare_ionisation_energy_eV": 5.07, "bare_electron_affinity_eV": 3.84}, "fit": "2 cells of Bi₂O₂S(110) on 1 of Cd₂GeAs₄(100), with [001] along [010], in 94.4 Å² and 218 atoms; the film is strained by +1.6% and −3.3% in the plane and +1.1% along its normal", "values": {"valence_offset_eV": -0.9, "conduction_offset_eV": -0.4, "work_of_separation_J_per_m2": 0.62, "shortest_distance_across_A": 2.19, "interface_dipole_eV": -0.92, "alignment": "staggered (type II), with the lower conduction edge in Bi₂O₂S and the higher valence edge in Cd₂GeAs₄"}, "standard_errors": {}, "definitions": {"valence_offset_eV": "The film's valence edge less the substrate's.", "conduction_offset_eV": "The film's conduction edge less the substrate's.", "work_of_separation_J_per_m2": "The energy to part the interface into two relaxed slabs, with the film still strained.", "shortest_distance_across_A": "The shortest distance between an atom of the substrate and one of the film.", "interface_dipole_eV": "How far joining raises the film's levels against the substrate's, from where a common vacuum level puts them."}, "search": ["the learned potential PET-MAD, with D3's dispersion, relaxed 32 placings, and has a work of separation of 0.59 J/m² for this one", "Cd₂GeAs₄ ends, before relaxing and in one cell of its face, in Cd₂GeAs₂, As₂ at 0.5 Å, GeAs₂ at 1.2 Å, Cd₂As₂ at 1.5 Å", "Bi₂O₂S ends, before relaxing and in one cell of its face, in Bi, BiO at 0.5 Å, O at 0.9 Å, S₂ at 1.6 Å"], "other_endings": [], "bonding": "shortest distance across 2.19 Å (O–Cd, the film's atom first); contacts within 1.17 times their covalent radii and 0.7 Å of both atoms' shortest: O–Cd 2.1 per nm² at 2.19 Å", "structure": {"cell_A": [[7.416, 0.0, 0.0], [0.0, 12.73, 0.0], [0.0, 0.0, 60.48]], "symbols": "As As Cd Cd Ge As As As As Ge Cd Cd As As As As Cd Cd Ge As As As As Ge Cd Cd As As As As Cd Cd Ge As As As As Ge Cd Cd As As As As Cd Cd Ge As As As As Ge Cd Cd As As As As Cd Cd Ge As As As As Ge Cd Cd As As As As Cd Cd Ge As As As As Ge Cd Cd As As As As Cd Cd Ge As As As As Ge Cd Cd As As Bi O Bi O S S O Bi O Bi Bi O Bi O S S O Bi O Bi Bi O Bi O S S O Bi O Bi Bi O Bi O S S O Bi O Bi Bi O Bi O S S O Bi O Bi Bi O Bi O S S O Bi O Bi Bi O Bi O S S O Bi O Bi Bi O Bi O S S O Bi O Bi Bi O Bi O S S O Bi O Bi Bi O Bi O S S O Bi O Bi Bi O Bi O S S O Bi O Bi Bi O Bi O S S O Bi O Bi", "substrate_atoms": 98, "positions_from_the_learned_potential_A": [[1.86, 5.37, 7.2], [1.85, 12.38, 6.91], [0.33, 1.64, 7.81], [3.38, 1.64, 7.82], [5.56, 5.44, 7.08], [3.79, 8.62, 7.52], [7.34, 8.62, 7.52], [3.71, 4.21, 8.28], [7.41, 4.22, 8.28], [1.86, 7.5, 8.48], [0.1, 11.1, 8.55], [3.6, 11.1, 8.55], [5.57, 0.37, 8.69], [5.56, 7.47, 8.7], [1.85, 0.99, 10.77], [1.86, 6.88, 10.87], [0.18, 4.73, 10.86], [3.53, 4.73, 10.86], [5.56, 1.03, 10.99], [3.79, 10.51, 11.22], [7.33, 10.51, 11.22], [3.61, 2.23, 11.88], [0.1, 2.23, 11.88], [1.85, 11.68, 12.13], [7.23, 8.02, 12.22], [3.9, 8.02, 12.22], [5.56, 5.85, 12.23], [5.56, 11.75, 12.39], [1.85, 5.38, 14.35], [1.85, 12.22, 14.5], [0.19, 1.66, 14.51], [3.52, 1.66, 14.51], [5.56, 5.31, 14.6], [3.81, 8.59, 14.85], [7.32, 8.59, 14.85], [3.61, 4.14, 15.5], [0.1, 4.14, 15.5], [1.85, 7.42, 15.75], [7.23, 11.07, 15.84], [3.9, 11.07, 15.84], [5.56, 0.51, 15.85], [5.56, 7.35, 16.0], [1.85, 0.98, 17.96], [1.85, 6.88, 18.11], [0.19, 4.71, 18.12], [3.52, 4.71, 18.12], [5.56, 1.05, 18.21], [3.81, 10.5, 18.46], [7.32, 10.5, 18.46], [3.61, 2.23, 19.11], [0.1, 2.23, 19.11], [1.85, 11.68, 19.36], [7.23, 8.02, 19.46], [3.9, 8.02, 19.46], [5.56, 5.85, 19.46], [5.56, 11.75, 19.62], [1.85, 5.38, 21.58], [1.85, 12.22, 21.73], [0.19, 1.66, 21.74], [3.52, 1.66, 21.74], [5.56, 5.31, 21.83], [3.81, 8.59, 22.08], [7.32, 8.59, 22.08], [3.61, 4.14, 22.73], [0.1, 4.14, 22.73], [1.85, 7.42, 22.98], [7.23, 11.07, 23.07], [3.9, 11.07, 23.07], [5.56, 0.51, 23.08], [5.56, 7.35, 23.23], [1.85, 0.98, 25.19], [1.85, 6.88, 25.34], [0.19, 4.71, 25.35], [3.52, 4.71, 25.35], [5.56, 1.05, 25.44], [3.81, 10.5, 25.69], [7.32, 10.5, 25.69], [3.62, 2.22, 26.33], [0.09, 2.22, 26.32], [1.85, 11.71, 26.62], [7.21, 7.98, 26.62], [3.92, 7.98, 26.62], [5.56, 5.77, 26.65], [5.56, 11.76, 26.74], [1.86, 4.9, 28.67], [1.85, 12.29, 29.0], [0.02, 1.58, 28.92], [3.68, 1.58, 28.92], [5.57, 5.03, 28.98], [3.67, 8.26, 29.23], [0.05, 8.26, 29.23], [3.66, 3.95, 30.08], [0.06, 3.95, 30.07], [1.86, 6.87, 30.17], [0.04, 10.63, 30.21], [3.66, 10.63, 30.21], [5.56, 12.31, 29.1], [5.57, 7.13, 30.22], [5.56, 9.6, 53.57], [0.0, 10.98, 53.48], [7.41, 3.27, 53.29], [5.56, 4.54, 53.1], [5.57, 1.4, 52.18], [0.01, 7.88, 52.34], [5.56, 10.53, 51.62], [7.42, 11.85, 51.49], [0.0, 4.09, 51.28], [5.56, 5.31, 50.98], [5.57, 8.8, 50.06], [0.0, 10.13, 49.71], [0.01, 2.32, 49.61], [5.56, 3.69, 49.38], [5.56, 0.24, 48.61], [7.41, 6.61, 48.61], [5.56, 9.52, 47.9], [0.0, 10.83, 47.57], [0.0, 3.02, 47.49], [5.56, 4.27, 46.99], [5.57, 7.76, 46.51], [0.0, 9.0, 46.01], [0.0, 1.21, 45.93], [5.56, 2.5, 45.6], [5.56, 11.76, 44.88], [7.41, 5.39, 44.89], [5.56, 8.31, 44.18], [0.0, 9.61, 43.85], [0.0, 1.81, 43.76], [5.56, 3.06, 43.26], [5.57, 6.55, 42.79], [0.0, 7.78, 42.29], [0.0, 12.72, 42.21], [5.56, 1.28, 41.88], [5.56, 10.55, 41.16], [7.41, 4.18, 41.17], [5.56, 7.1, 40.45], [0.0, 8.4, 40.13], [0.0, 0.59, 40.04], [5.56, 1.84, 39.54], [5.57, 5.33, 39.06], [0.0, 6.57, 38.57], [0.0, 11.51, 38.49], [5.56, 0.07, 38.16], [5.56, 9.31, 37.59], [7.41, 2.87, 37.43], [5.57, 5.95, 36.72], [7.42, 7.32, 36.47], [0.0, 12.16, 36.33], [5.57, 0.7, 36.0], [5.56, 4.3, 35.18], [0.0, 5.49, 34.85], [0.0, 10.39, 34.28], [5.56, 11.84, 34.26], [5.56, 8.32, 33.82], [7.42, 1.8, 33.6], [5.56, 4.95, 33.02], [0.03, 6.13, 32.71], [7.41, 11.34, 32.28], [5.56, 0.26, 32.44], [1.85, 9.6, 53.57], [3.71, 10.98, 53.48], [3.7, 3.27, 53.29], [1.85, 4.54, 53.1], [1.86, 1.4, 52.18], [3.71, 7.88, 52.34], [1.86, 10.53, 51.62], [3.71, 11.85, 51.49], [3.71, 4.09, 51.28], [1.85, 5.31, 50.98], [1.86, 8.8, 50.06], [3.71, 10.13, 49.71], [3.71, 2.32, 49.61], [1.86, 3.69, 49.38], [1.85, 0.24, 48.61], [3.71, 6.61, 48.61], [1.86, 9.52, 47.9], [3.71, 10.83, 47.57], [3.71, 3.02, 47.49], [1.86, 4.27, 46.99], [1.86, 7.76, 46.51], [3.71, 9.0, 46.01], [3.71, 1.21, 45.93], [1.86, 2.5, 45.6], [1.85, 11.76, 44.88], [3.71, 5.39, 44.89], [1.86, 8.31, 44.18], [3.71, 9.61, 43.85], [3.71, 1.81, 43.76], [1.86, 3.06, 43.26], [1.86, 6.55, 42.79], [3.71, 7.78, 42.29], [3.71, 12.72, 42.21], [1.86, 1.28, 41.88], [1.85, 10.55, 41.16], [3.71, 4.18, 41.17], [1.86, 7.1, 40.45], [3.71, 8.4, 40.13], [3.71, 0.59, 40.04], [1.86, 1.84, 39.54], [1.86, 5.33, 39.06], [3.71, 6.57, 38.57], [3.71, 11.51, 38.49], [1.86, 0.07, 38.16], [1.85, 9.32, 37.56], [3.71, 2.87, 37.43], [1.85, 5.94, 36.72], [3.72, 7.32, 36.47], [3.71, 12.16, 36.33], [1.86, 0.7, 36.0], [1.86, 4.29, 35.22], [3.71, 5.49, 34.85], [3.71, 10.4, 34.28], [1.86, 11.86, 34.25], [1.86, 8.33, 33.72], [3.71, 1.8, 33.6], [1.86, 4.93, 33.06], [3.69, 6.13, 32.71], [3.72, 11.34, 32.28], [1.86, 0.28, 32.44]], "relaxed_positions_A": [[1.86, 5.37, 7.2], [1.85, 12.38, 6.91], [0.33, 1.64, 7.81], [3.38, 1.64, 7.82], [5.56, 5.44, 7.08], [3.79, 8.62, 7.52], [7.34, 8.62, 7.52], [3.71, 4.21, 8.28], [7.41, 4.22, 8.28], [1.86, 7.5, 8.48], [0.1, 11.1, 8.55], [3.6, 11.1, 8.55], [5.57, 0.37, 8.69], [5.56, 7.47, 8.7], [1.85, 0.99, 10.77], [1.86, 6.88, 10.87], [0.18, 4.73, 10.86], [3.53, 4.73, 10.86], [5.56, 1.03, 10.99], [3.79, 10.51, 11.22], [7.33, 10.51, 11.22], [3.61, 2.23, 11.88], [0.1, 2.23, 11.88], [1.85, 11.68, 12.13], [7.23, 8.02, 12.22], [3.9, 8.02, 12.22], [5.56, 5.85, 12.23], [5.56, 11.75, 12.39], [1.85, 5.38, 14.35], [1.85, 12.22, 14.5], [0.19, 1.66, 14.51], [3.52, 1.66, 14.51], [5.56, 5.31, 14.6], [3.81, 8.59, 14.85], [7.32, 8.59, 14.85], [3.61, 4.14, 15.5], [0.1, 4.14, 15.5], [1.85, 7.42, 15.75], [7.23, 11.07, 15.84], [3.9, 11.07, 15.84], [5.56, 0.51, 15.85], [5.56, 7.35, 16.0], [1.85, 0.98, 17.96], [1.85, 6.88, 18.11], [0.19, 4.71, 18.12], [3.52, 4.71, 18.12], [5.56, 1.05, 18.21], [3.81, 10.5, 18.46], [7.32, 10.5, 18.46], [3.61, 2.23, 19.11], [0.1, 2.23, 19.11], [1.85, 11.68, 19.36], [7.23, 8.02, 19.46], [3.9, 8.02, 19.46], [5.56, 5.85, 19.46], [5.56, 11.75, 19.62], [1.85, 5.38, 21.58], [1.85, 12.22, 21.73], [0.19, 1.66, 21.74], [3.52, 1.66, 21.74], [5.56, 5.31, 21.83], [3.81, 8.59, 22.08], [7.32, 8.59, 22.08], [3.61, 4.14, 22.73], [0.1, 4.14, 22.73], [1.85, 7.42, 22.98], [7.23, 11.07, 23.07], [3.9, 11.07, 23.07], [5.56, 0.51, 23.08], [5.56, 7.35, 23.23], [1.85, 0.98, 25.19], [1.85, 6.88, 25.34], [0.19, 4.71, 25.35], [3.52, 4.71, 25.35], [5.56, 1.05, 25.44], [3.81, 10.5, 25.69], [7.32, 10.5, 25.69], [3.61, 2.22, 26.32], [0.1, 2.22, 26.32], [1.85, 11.71, 26.64], [7.16, 7.97, 26.6], [3.96, 7.97, 26.6], [5.56, 5.73, 26.67], [5.56, 11.75, 26.76], [1.86, 4.9, 28.67], [1.85, 12.29, 29.0], [0.05, 1.59, 28.93], [3.66, 1.59, 28.93], [5.56, 5.03, 29.02], [3.67, 8.28, 29.21], [0.04, 8.28, 29.21], [3.63, 3.96, 30.11], [0.08, 3.96, 30.11], [1.86, 6.9, 30.17], [0.03, 10.65, 30.23], [3.68, 10.65, 30.23], [5.56, 12.36, 29.13], [5.56, 7.16, 30.23], [5.56, 9.6, 53.61], [0.0, 10.98, 53.52], [7.41, 3.27, 53.33], [5.56, 4.54, 53.15], [5.57, 1.4, 52.22], [0.01, 7.88, 52.38], [5.56, 10.53, 51.66], [7.42, 11.85, 51.53], [0.0, 4.08, 51.33], [5.56, 5.3, 51.02], [5.57, 8.79, 50.1], [0.0, 10.13, 49.75], [0.01, 2.32, 49.65], [5.56, 3.69, 49.42], [5.56, 0.24, 48.65], [7.42, 6.6, 48.65], [5.56, 9.52, 47.94], [0.0, 10.82, 47.61], [0.0, 3.02, 47.53], [5.56, 4.27, 47.03], [5.57, 7.76, 46.55], [0.0, 9.0, 46.06], [0.0, 1.2, 45.97], [5.56, 2.49, 45.64], [5.56, 11.76, 44.92], [7.42, 5.39, 44.93], [5.56, 8.31, 44.22], [0.0, 9.61, 43.89], [0.0, 1.81, 43.8], [5.56, 3.05, 43.31], [5.57, 6.54, 42.83], [0.0, 7.78, 42.33], [0.0, 12.72, 42.25], [5.56, 1.28, 41.92], [5.56, 10.55, 41.2], [7.42, 4.18, 41.21], [5.56, 7.09, 40.5], [0.0, 8.4, 40.17], [0.0, 0.59, 40.08], [5.56, 1.84, 39.58], [5.57, 5.33, 39.1], [0.0, 6.57, 38.61], [0.0, 11.51, 38.53], [5.56, 0.07, 38.2], [5.56, 9.29, 37.63], [7.42, 2.84, 37.45], [5.56, 5.94, 36.75], [7.41, 7.31, 36.51], [0.0, 12.15, 36.37], [5.57, 0.7, 36.04], [5.56, 4.31, 35.2], [0.0, 5.48, 34.89], [0.0, 10.4, 34.3], [5.56, 11.84, 34.27], [5.56, 8.34, 33.78], [7.41, 1.78, 33.61], [5.56, 4.94, 33.05], [0.02, 6.12, 32.73], [7.41, 11.34, 32.31], [5.56, 0.23, 32.44], [1.85, 9.6, 53.61], [3.71, 10.98, 53.52], [3.7, 3.27, 53.33], [1.85, 4.54, 53.15], [1.86, 1.4, 52.22], [3.72, 7.88, 52.38], [1.86, 10.53, 51.66], [3.71, 11.85, 51.53], [3.71, 4.08, 51.33], [1.85, 5.3, 51.02], [1.86, 8.79, 50.1], [3.71, 10.13, 49.75], [3.71, 2.32, 49.65], [1.86, 3.69, 49.42], [1.85, 0.24, 48.65], [3.71, 6.6, 48.65], [1.86, 9.52, 47.94], [3.71, 10.82, 47.61], [3.71, 3.02, 47.53], [1.86, 4.27, 47.03], [1.86, 7.76, 46.55], [3.71, 9.0, 46.06], [3.71, 1.2, 45.97], [1.86, 2.49, 45.64], [1.85, 11.76, 44.92], [3.71, 5.39, 44.93], [1.86, 8.31, 44.22], [3.71, 9.61, 43.89], [3.71, 1.81, 43.8], [1.86, 3.05, 43.31], [1.86, 6.54, 42.83], [3.71, 7.78, 42.33], [3.71, 12.72, 42.25], [1.86, 1.28, 41.92], [1.85, 10.55, 41.2], [3.71, 4.18, 41.21], [1.86, 7.09, 40.5], [3.71, 8.4, 40.17], [3.71, 0.59, 40.08], [1.86, 1.84, 39.58], [1.86, 5.33, 39.1], [3.71, 6.57, 38.61], [3.71, 11.51, 38.53], [1.86, 0.07, 38.2], [1.86, 9.3, 37.61], [3.71, 2.84, 37.45], [1.86, 5.94, 36.75], [3.72, 7.31, 36.51], [3.71, 12.15, 36.37], [1.86, 0.69, 36.04], [1.86, 4.3, 35.24], [3.71, 5.48, 34.88], [3.71, 10.4, 34.3], [1.86, 11.86, 34.26], [1.86, 8.32, 33.69], [3.72, 1.78, 33.61], [1.86, 4.93, 33.09], [3.69, 6.12, 32.73], [3.72, 11.34, 32.31], [1.86, 0.26, 32.45]], "largest_force_eV_per_A": 0.021}, "notes_on_the_results": {"warnings": ["The slab of Cd₂GeAs₄ carries a field, by which its levels are put 0.17 eV lower at the interface than in its middle. The values are less sure for that.", "Alone, the slab of Cd₂GeAs₄ has states deep in its gap, as a face that isn't fully reconstructed does. Its bare levels, the dipole and the work may therefore be far from a real surface's, and so may the line-up where the crystals hardly bond.", "The joined cell has next to no gap in r²SCAN, so the offsets depend on how the states there are filled.", "The joined cell has rearranged, moving an atom of As in Cd₂GeAs₄ by 1.5 Å, and another search could end elsewhere.", "The comparison with measurements had no search of the whole zone, and took every spin–orbit shift from r²SCAN, so it doesn't test how the edges of Cd₂GeAs₄ and Bi₂O₂S are found here."]}, "run_times": ["structure search with the learned potential PET-MAD and D3 (218 atoms): 590 s on 16 vCPUs (Intel Xeon).", "r²SCAN+rVV10 potentials and edges of a bulk crystal in our DFT code, 2 runs (10 to 28 atoms): 5 to 20 s each on 16 vCPUs (AMD EPYC).", "HSE06 band edges of a bulk crystal in our DFT code (28 atoms): 53 s on 60 vCPUs (AMD EPYC).", "HSE06 band edges of a bulk crystal in our DFT code (10 atoms): 12 s on 16 vCPUs (AMD EPYC).", "r²SCAN+rVV10 relaxation of a slab in our DFT code, 3 runs (98 to 218 atoms): 114 to 1,150 s each on 16 vCPUs (Intel Xeon).", "r²SCAN+rVV10 single point of a slab in our DFT code (218 atoms): 402 s on 60 vCPUs (Intel Xeon).", "r²SCAN+rVV10 single point of a slab in our DFT code, 2 runs (98 to 120 atoms): 97 to 274 s each on 16 vCPUs (AMD EPYC, Intel Xeon).", "HSE06 band edges of Cd₂GeAs₄, at listed points and over the zone, in our DFT code (28 atoms): 30 s on 16 vCPUs (AMD EPYC).", "HSE06 band edges of Bi₂O₂S, at listed points and over the zone, in our DFT code (10 atoms): 16 s on 16 vCPUs (AMD EPYC).", "HSE06 band edges of Bi₂O₂S over the zone, without and with spin–orbit coupling, each started from r²SCAN, in our DFT code (10 atoms): 203 s on 16 vCPUs (Intel Xeon)."]}